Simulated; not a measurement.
{"material": "amorphous Si₇₉Y₂₁ oxynitride with 9% N", "family": "silicate, aluminate and oxynitride glasses", "design": {"Al": 0, "Mg": 0, "Sr": 0, "La": 0, "Y": 21, "Sc": 0, "Ta": 0, "Ti": 0, "nitrogen": 9}, "nominal_atomic_percent": {"Si": 28.08, "Y": 7.46, "O": 58.66, "N": 5.8}, "method": "One small cell of this glass, which a learned potential quenched from the melt. r²SCAN in the DFT code relaxed the atoms without spin, in a cell whose volume the potential had set, and HSE06 was run on the result. A gap lies between a cell's highest filled and lowest empty levels at Γ, so tail and defect states count. The formation energy is from the elements' crystals and O₂ and N₂ molecules, with no correction. The quench is many orders of magnitude faster than any real melt's, and the glass has no hydrogen or pores, so a deposited film may be denser or lighter. This composition may crystallise, unmix or lose nitrogen when it is really melted.", "check_against_measurements": "None of these values has been checked against measurements.", "atoms_in_the_cell": {"N": 5, "O": 47, "Si": 22, "Y": 7}, "shows_crystalline_order": false, "formation_energy_ev_per_atom": -2.896, "r2scan_gap_ev": 4.385, "hse06_gap_ev": 5.367, "relaxation": {"converged": true, "steps": 7, "energy_change_ev": -0.131, "largest_force_left_ev_per_angstrom": 0.029}, "structure_from_the_learned_potential": {"cubic_cell_side_angstrom": 10.459, "positions_angstrom": {"N": [[7.711, 2.877, 3.362], [6.327, 0.827, 4.579], [5.385, 9.4, 6.808], [5.505, 0.023, 9.676], [9.498, 4.748, 6.704]], "O": [[0.682, 2.653, 2.874], [5.907, 6.569, 6.947], [8.126, 10.114, 0.066], [9.907, 7.04, 8.147], [6.513, 6.32, 9.52], [8.784, 2.885, 0.749], [5.088, 1.452, 7.442], [1.811, 7.737, 4.097], [2.957, 3.15, 7.384], [2.58, 0.493, 7.055], [3.766, 7.487, 5.707], [6.972, 4.271, 7.696], [5.217, 3.942, 3.207], [10.087, 2.247, 8.833], [6.638, 1.419, 1.301], [0.266, 9.332, 6.903], [4.593, 5.112, 8.845], [4.066, 10.055, 4.42], [6.213, 9.248, 1.666], [7.548, 0.292, 7.769], [4.797, 5.333, 0.981], [2.825, 4.08, 1.925], [1.911, 7.991, 8.508], [3.333, 1.716, 9.344], [4.094, 7.477, 9.947], [3.914, 6.274, 3.264], [2.777, 2.03, 4.267], [1.179, 4.995, 8.273], [1.779, 7.444, 0.677], [0.855, 3.513, 0.393], [7.06, 4.662, 5.184], [7.146, 5.687, 2.783], [8.096, 2.476, 6.07], [8.94, 7.748, 1.025], [8.991, 0.525, 4.774], [0.846, 0.159, 3.867], [0.466, 5.279, 2.422], [2.856, 9.736, 10.165], [9.376, 4.745, 9.501], [8.887, 0.814, 2.413], [0.474, 2.11, 5.547], [3.937, 1.034, 1.306], [9.249, 8.67, 3.625], [6.102, 8.313, 4.76], [10.225, 9.27, 9.471], [10.433, 9.669, 1.659], [2.358, 5.291, 5.102]], "Si": [[3.924, 0.459, 10.291], [9.416, 9.193, 0.436], [5.312, 7.826, 6.178], [8.036, 2.056, 1.894], [10.028, 5.42, 8.16], [2.607, 8.168, 9.996], [1.149, 3.925, 1.997], [7.776, 1.64, 4.656], [5.976, 0.137, 7.97], [2.923, 6.648, 4.531], [3.49, 1.643, 7.649], [9.732, 10.212, 3.321], [6.094, 5.514, 8.131], [5.538, 9.939, 5.114], [0.34, 8.388, 8.222], [6.864, 4.36, 3.606], [9.833, 3.27, 10.035], [4.997, 6.191, 10.114], [7.991, 4.1, 6.407], [6.594, 10.361, 0.567], [1.214, 1.768, 4.144], [4.152, 4.927, 2.414]], "Y": [[0.437, 7.418, 2.324], [4.578, 1.518, 3.217], [9.517, 0.844, 7.185], [1.236, 4.0, 6.26], [2.197, 9.508, 5.545], [7.38, 7.803, 2.749], [2.68, 3.921, 9.412]]}}, "structure_relaxed_by_dft": {"cubic_cell_side_angstrom": 10.459, "positions_angstrom": {"N": [[7.687, 2.854, 3.352], [6.329, 0.808, 4.588], [5.397, 9.39, 6.825], [5.493, 0.009, 9.68], [9.492, 4.737, 6.739]], "O": [[0.677, 2.698, 2.927], [5.91, 6.542, 6.934], [8.139, 10.138, 0.059], [9.913, 7.036, 8.17], [6.5, 6.311, 9.505], [8.757, 2.883, 0.741], [5.089, 1.448, 7.437], [1.829, 7.746, 4.1], [2.937, 3.129, 7.399], [2.608, 0.473, 7.039], [3.765, 7.468, 5.73], [6.965, 4.256, 7.691], [5.214, 3.954, 3.192], [10.104, 2.267, 8.853], [6.621, 1.388, 1.309], [0.246, 9.334, 6.912], [4.583, 5.091, 8.853], [4.076, 10.053, 4.439], [6.231, 9.215, 1.636], [7.545, 0.314, 7.78], [4.77, 5.392, 0.986], [2.819, 4.105, 1.965], [1.904, 8.003, 8.488], [3.326, 1.684, 9.333], [4.118, 7.497, 9.876], [3.93, 6.303, 3.268], [2.773, 2.031, 4.309], [1.176, 4.992, 8.286], [1.802, 7.37, 0.629], [0.848, 3.537, 0.419], [7.078, 4.673, 5.16], [7.168, 5.661, 2.739], [8.093, 2.481, 6.049], [8.945, 7.778, 1.032], [9.006, 0.536, 4.75], [0.856, 0.176, 3.859], [0.451, 5.295, 2.457], [2.846, 9.718, 10.199], [9.37, 4.765, 9.533], [8.873, 0.796, 2.386], [0.488, 2.11, 5.58], [3.916, 1.053, 1.312], [9.275, 8.677, 3.613], [6.079, 8.302, 4.757], [10.248, 9.258, 9.491], [10.456, 9.686, 1.649], [2.357, 5.284, 5.045]], "Si": [[3.916, 0.455, 10.308], [9.423, 9.219, 0.44], [5.319, 7.821, 6.184], [8.011, 2.034, 1.882], [10.026, 5.421, 8.188], [2.608, 8.149, 9.967], [1.143, 3.957, 2.025], [7.775, 1.623, 4.648], [5.972, 0.141, 7.982], [2.933, 6.652, 4.531], [3.492, 1.622, 7.646], [9.75, 10.211, 3.286], [6.081, 5.487, 8.133], [5.545, 9.93, 5.13], [0.331, 8.396, 8.228], [6.872, 4.353, 3.578], [9.818, 3.285, 10.051], [4.988, 6.202, 10.095], [7.996, 4.095, 6.393], [6.602, 10.341, 0.551], [1.212, 1.778, 4.166], [4.149, 4.954, 2.424]], "Y": [[0.459, 7.434, 2.298], [4.57, 1.516, 3.238], [9.523, 0.868, 7.186], [1.235, 4.019, 6.243], [2.188, 9.515, 5.525], [7.409, 7.808, 2.736], [2.638, 3.891, 9.413]]}}, "run_times": ["a learned potential's quench at 7 K/ps in LAMMPS, 4 melts to a run, 4 runs (397 to 402 atoms): 4,011 to 4,076 s each on 4 vCPUs (AMD EPYC).", "a learned potential's quench of 6 small cells in LAMMPS (79 atoms): 309 s on 4 vCPUs (AMD EPYC).", "r²SCAN relaxation, 6 runs (79 to 81 atoms): 27 to 59 s each on 16 vCPUs (AMD EPYC, Intel Xeon).", "r²SCAN single point, 6 runs (79 to 81 atoms): 7 to 13 s each on 16 vCPUs (AMD EPYC, Intel Xeon).", "HSE06 single point, 6 runs (79 to 81 atoms): 11 to 14 s each on 16 vCPUs (AMD EPYC)."]}